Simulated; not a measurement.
{"property": "segregation of a dopant, solute or vacancy to a planar fault", "host": "Mo", "host_structure": "bcc", "fault": "coherent twin boundary on (1 1 2)", "guest": "Pd on a site of Mo", "series": ["Guests on sites of Mo at the coherent twin boundary on (1 1 2) in bcc Mo"], "definition": "A segregation energy is that of the cell with the guest at a site, less that with it at the reference, 9.0 Å from the fault's middle. A negative one means that the fault binds the guest. The crystal is mirrored across the boundary.", "method": "r²SCAN, with plane waves and PAW, in a fixed periodic cell of 168 sites, in which the faults lie 18 Å apart and the guest 8.9 Å from its images. The learned potential PET-MAD, which knows no charge, relaxed 15 starts, with the guest or its neighbours pushed off each site. r²SCAN relaxed every atom, from each ideal site, keeping each start's symmetry, with each grain's centre held sideways, and also the joint centre of the two twin planes. The plane waves faded out smoothly about a cutoff of 450 eV, with Gaussian smearing of 0.2 eV, and energies are taken to zero width. It was relaxed on 4×4×1 k-points, and its energy is on 7×7×2. The DFT code's search for lower electronic states ran on each final structure, on the coarser mesh, and included magnetic ones. PBEsol and RPBE repeated the main sites as single points on r²SCAN's structures, at 360 and 360 eV. The structures were scaled by 0.993 for PBEsol and 1.008 for RPBE, which brings the pure host to that functional's own volume. There is no spin–orbit coupling, and no vibration or temperature. Neighbours are listed out to 3.33 Å, or to 1.22 times the nearest one's distance if that is more.", "known_errors": "These segregation energies haven't been checked against measurements. Wider or longer cells, or denser k-meshes, moved the energies of ten substitutional solutes in nonmagnetic elemental metals by 0.005 eV (5%) on average, and at most by 0.02. Larger cells weren't tried in compounds. A search with three times the starts and no symmetry changed one of 13 cases drawn at random, none of them an interstitial, by over 0.01 eV. That was Ni in TiN, by 0.06, which can leave its site in several directions. A metal's expansion is an estimate, corrected by the finer mesh's stress and a guessed stiffness, and can differ by 0.05 Å from its relaxed structure's.", "segregation_energy_on_the_site_nearest_the_fault's_middle_eV": {"r2SCAN": -0.464, "PBEsol": -0.442, "RPBE": -0.423}, "agreement": "The methods agree on the sign. They span 0.041, or 9% of their mean size.", "lowest_site_near_the_fault": {"height_ang": -1.36, "segregation_energy_eV": {"r2SCAN": -0.548, "PBEsol": -0.529, "RPBE": -0.502}}, "sites": [{"height_ang": 0.0, "segregation_energy_eV": {"r2SCAN": -0.464, "PBEsol": -0.442, "RPBE": -0.423}, "r2SCAN": {"without_the_guest": {"neighbours_ang": "2 Mo at 2.729, 2 Mo at 2.762, 4 Mo at 2.767, 4 Mo at 3.171, 2 Mo at 3.186", "bader_charge_e": 0.0}, "neighbours_ang": "2 Mo at 2.760, 1 Mo at 2.769, 4 Mo at 2.802, 1 Mo at 2.862, 4 Mo at 3.091, 2 Mo at 3.202", "move_off_the_site_ang": 0.07, "bader_charge_e": -0.88, "segregation_on_the_coarser_mesh_eV": -0.452}}, {"height_ang": -1.36, "segregation_energy_eV": {"r2SCAN": -0.548, "PBEsol": -0.529, "RPBE": -0.502}, "r2SCAN": {"without_the_guest": {"neighbours_ang": "1 Mo at 2.698, 3 Mo at 2.711, 2 Mo at 2.729, 2 Mo at 2.767, 1 Mo at 3.130, 2 Mo at 3.143, 2 Mo at 3.171", "bader_charge_e": -0.02}, "neighbours_ang": "1 Mo at 2.688, 2 Mo at 2.726, 1 Mo at 2.747, 1 Mo at 2.756, 1 Mo at 2.810, 2 Mo at 2.834, 1 Mo at 3.038, 2 Mo at 3.099, 2 Mo at 3.108", "move_off_the_site_ang": 0.06, "bader_charge_e": -0.89, "segregation_on_the_coarser_mesh_eV": -0.552}}, {"height_ang": -2.61, "segregation_energy_eV": {"r2SCAN": -0.088}, "r2SCAN": {"without_the_guest": {"neighbours_ang": "2 Mo at 2.711, 1 Mo at 2.719, 2 Mo at 2.729, 2 Mo at 2.734, 1 Mo at 2.762, 4 Mo at 3.143, 1 Mo at 3.150, 1 Mo at 3.186", "bader_charge_e": 0.01}, "neighbours_ang": "1 Mo at 2.747, 2 Mo at 2.763, 2 Mo at 2.779, 1 Mo at 2.784, 1 Mo at 2.794, 1 Mo at 2.805, 2 Mo at 3.063, 1 Mo at 3.098, 2 Mo at 3.114, 1 Mo at 3.178", "move_off_the_site_ang": 0.03, "bader_charge_e": -0.87, "segregation_on_the_coarser_mesh_eV": -0.101}}, {"height_ang": -7.75, "segregation_energy_eV": {"r2SCAN": 0.012}, "r2SCAN": {"without_the_guest": {"neighbours_ang": "7 Mo at 2.728, 1 Mo at 2.735, 6 Mo at 3.150", "bader_charge_e": 0.0}, "neighbours_ang": "7 Mo at 2.778, 1 Mo at 2.782, 6 Mo at 3.099", "move_off_the_site_ang": 0.0, "bader_charge_e": -0.88, "segregation_on_the_coarser_mesh_eV": 0.005}}, {"height_ang": -9.04, "role": "the reference", "stands_at_eV": 0.0, "r2SCAN": {"without_the_guest": {"neighbours_ang": "8 Mo at 2.728, 6 Mo at 3.150", "bader_charge_e": 0.0}, "neighbours_ang": "8 Mo at 2.778, 4 Mo at 3.097, 2 Mo at 3.103", "move_off_the_site_ang": 0.0, "bader_charge_e": -0.87}}], "relaxation_volume_at_the_reference_from_the_cell's_pressure_r2SCAN_ang3": -0.5, "clean_fault_r2SCAN": {"energy_mJ_per_m2": 637, "expansion_along_the_normal_ang": 0.07, "volume_for_each_site_ang3": 15.7}, "perfect_crystal_r2SCAN": {"space_group": "Im-3m (229)", "unstrained_cell_to_which_the_indices_refer": {"a_ang": 3.151, "b_ang": 3.151, "c_ang": 3.151, "alpha": 90.0, "beta": 90.0, "gamma": 90.0}, "bulk_modulus_at_fixed_shape_and_sites_GPa": 272}, "structures_r2SCAN": {"about": "The atoms are those nearest the guest, in Å from it, with z along the fault's normal.", "cell_ang": [[0.0, -8.912, 0.0], [8.186, 4.456, 0.0], [0.0, 0.0, 36.151]], "at_a_height_of_0.0_ang": ["Pd 0.000 0.000 0.000", "Mo -0.821 0.000 -2.635", "Mo -0.821 0.000 2.635", "Mo -2.769 0.000 0.000", "Mo 1.019 -2.236 -1.347", "Mo 1.019 -2.236 1.347", "Mo 1.019 2.236 -1.347", "Mo 1.019 2.236 1.347", "Mo 2.862 0.000 0.000", "Mo -1.705 2.205 -1.337", "Mo -1.705 2.205 1.337", "Mo -1.705 -2.205 -1.337", "Mo -1.705 -2.205 1.337", "Mo 1.887 0.000 -2.587", "Mo 1.887 0.000 2.587", "Mo -3.557 0.000 -2.601", "Mo -3.557 0.000 2.601", "Mo 0.096 4.456 0.000", "Mo 0.096 -2.226 -3.897", "Mo 0.096 -2.226 3.897", "Mo 0.096 2.226 -3.897", "Mo 0.096 2.226 3.897", "Mo 3.734 -2.220 -1.363", "Mo 3.734 -2.220 1.363", "Mo 3.734 2.220 -1.363", "Mo 3.734 2.220 1.363"], "at_the_reference": ["Pd 0.000 0.000 0.000", "Mo -0.917 0.000 -2.621", "Mo 0.917 0.000 2.621", "Mo 2.778 0.000 0.000", "Mo -2.778 0.000 0.000", "Mo -0.929 2.270 1.306", "Mo 0.929 2.270 -1.306", "Mo -0.929 -2.270 1.306", "Mo 0.929 -2.270 -1.306", "Mo -1.790 2.189 -1.263", "Mo 1.790 2.189 1.263", "Mo -1.790 -2.189 -1.263", "Mo 1.790 -2.189 1.263", "Mo -1.794 0.000 2.532", "Mo 1.794 0.000 -2.532", "Mo 3.640 0.000 2.567", "Mo -3.640 0.000 -2.567", "Mo -3.639 -2.226 1.286", "Mo 3.639 2.226 -1.286", "Mo -3.639 2.226 1.286", "Mo 3.639 -2.226 -1.286", "Mo 0.000 -4.456 0.000", "Mo 0.003 2.229 3.862", "Mo -0.003 2.229 -3.862", "Mo 0.003 -2.229 3.862", "Mo -0.003 -2.229 -3.862"]}, "run_times": ["r²SCAN relaxation of the perfect crystal, in the DFT code (1 atoms): 13 s on 8 vCPUs (AMD EPYC).", "a search of a boundary's structures on the learned potential PET-MAD (28 atoms): 36 s on 16 vCPUs (Intel Xeon).", "r²SCAN relaxation of a fault, with single points of it and of the perfect crystal, in the DFT code, in which at least one calculation stopped for want of memory (28 atoms): 1,728 s on 16 vCPUs (AMD EPYC).", "a search of a guest's sites and forms on the learned potential PET-MAD (168 atoms): 36 s on 16 vCPUs (Intel Xeon).", "r²SCAN runs of the wide cell without a guest, in the DFT code, 2 runs (168 atoms): 192 to 1,948 s each on 16 vCPUs (AMD EPYC).", "r²SCAN relaxation and single point of a guest at one site, in the DFT code, 5 runs (168 atoms): 1,951 to 2,935 s each on 32 vCPUs (AMD EPYC, Intel Xeon).", "PBEsol search for the perfect crystal's volume, in the DFT code (1 atoms): 5 s on 8 vCPUs (AMD EPYC).", "PBEsol single points on r²SCAN's structures, in the DFT code, 3 runs (168 atoms): 1,281 to 1,833 s each on 16 vCPUs (AMD EPYC, Intel Xeon).", "RPBE search for the perfect crystal's volume, in the DFT code (1 atoms): 6 s on 8 vCPUs (AMD EPYC).", "RPBE single points on r²SCAN's structures, in the DFT code, 3 runs (168 atoms): 1,628 to 2,316 s each on 16 vCPUs (AMD EPYC)."]}